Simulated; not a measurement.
{"property": "local vibrational modes of a defect", "host": "3C-SiC", "formula": "SiC", "defect": "B on a site of Si paired with B on a site of Si", "symbol": "B_Si–B_Si", "charge": "0", "space_group_of_the_host": "F-43m", "series": ["Local modes of B on a site of Si paired with another defect, in 3C-SiC", "Local modes of B_Si–B_Si in 3C-SiC, by charge", "Local modes of B_Si–B_Si(0) across hosts"], "method": "Every value is calculated by DFT, and not measured, in the plane-wave PAW program VASP 6.6.1, and is in the meta-GGA r²SCAN unless it's under another method's name. The cell has 90 sites, on the lattice of r²SCAN in our DFT code, with one mean-value k-point, a cutoff of 500 eV and the PAW files B_GW, C_GW_new and Si. Each run began with a rough one in PBEsol. The form and spin that it starts from were the lowest at this charge in HSE06, in a search of many sites, shapes and spins in our DFT code, on an earlier build, in which this charge is stable for some Fermi levels. That leaves out states whose carrier spreads into the host's bands. Such a search misses a lower form in about 4% of cases. r²SCAN relaxed that start, and moved each light atom (B#2 and B#1) by ±0.02 Å along three axes. The other force constants began as the perfect supercell's in r²SCAN, with guessed springs for new bonds. Those that a local mode needs were then calculated, by further moves along it, until at least 95% of it lay along calculated moves. That analysis is by our own code. To compare methods, the screened hybrid HSE06 and the GGAs PBEsol and RPBE were each set to relax the defect in that cell, and to move it there along the highest of those modes, up to three (only the highest of a degenerate set), allowing for a small change in their shape. All keep that one lattice. Each method's own would change its values. There is no dispersion term, spin–orbit coupling, temperature or zero-point expansion of the lattice.", "lab_check": "For modes of heavier atoms, r²SCAN passed a check against 45 measured lines in semiconductors, with none in an oxide. It found no mode for one. Its harmonic values of the rest were 2.0% off on average and 9% at worst, and its changes between defects in one host were 8% off, with the right sign in 269 of the 270 that were over 3%. HSE06 was about 2% off, and PBEsol and RPBE 3 to 4% too low. Over both H and heavier atoms, 45 isotope shifts were 4.6% off. Most of the measured lines were read in abstracts, reviews and tables, and no mode in a gap of the host's bands was among them.", "known_error": "In 95 defects in oxides, nitrides and other crystals with wide gaps, a cell of about twice this size changed local modes by 0.5% on average and 2.6% at most, but for one that relaxed otherwise. A 2×2×2 k-mesh changed those of about 120 defects by 0.2% on average and 3% at most. Harder PAW files at 950 eV changed 115 defects' modes by 0.5% on average and 7% at most. Moving every atom changed three defects' by at most 0.2%. A mode near a band's edge can count as local in one cell and not in another, and one can be missed if it's weakly localised, above all in a gap, or if it lies mostly on a displaced neighbour. Under 1,000 cm⁻¹ HSE06's values, which come from its forces, are now and then rough. ", "definitions": "A local mode here lies outside the perfect crystal's phonon bands (over 1% above their top, or in a gap and 2.5% clear of them), and has at least 30% of its kinetic energy on the light atoms and their neighbours. The defect's other atoms may have modes of their own, which are given apart, and only where they were calculated and lie over 2% above the bands. The point group is that of the atoms within about 3 Å of the defect, to 0.05 Å. Modes that it makes degenerate are given as one, at their mean, since the cell's shape and its k-points can split them, and can lower the point group too. Wavenumbers are harmonic unless they're called anharmonic, and are for each element's commonest isotope. Whether a mode shows in infrared absorption or Raman scattering isn't calculated. A light atom's force constants and own wavenumbers are with every other atom held, along its three principal axes, and aren't lines of a spectrum. Its quartiles are those of the wavenumbers among which its kinetic energy along that axis is shared once all atoms move. Inside the host's bands these are rough, since they rest mostly on the perfect crystal's force constants, and are no sharp lines. A small v is a vacancy.", "structure_in_r²SCAN": {"shape": "One B lies 0.42 Å from a 4-fold site of Si, with 3 C at 1.64 Å. One B lies on a 4-fold site of Si, with 4 C at 1.60 to 1.97 Å. Those two atoms are 3.36 Å apart.", "point_group": "Cs", "atoms_Å": {"B#1": "0.000 0.000 0.000", "B#2": "0.135 2.370 2.371", "C#3": "1.375 1.654 1.655", "C#4": "-0.768 -0.769 1.228", "C#5": "-0.767 1.228 -0.769", "C#6": "1.228 -0.771 -0.772", "C#7": "-0.788 3.437 1.411", "C#8": "-0.787 1.407 3.440", "C#9": "1.353 3.466 3.466"}, "largest_force_left_eV/Å": 0.008}, "electrons_in_r²SCAN": {"net_spin_μB": 0, "least_gap_within_one_spin_at_the_k_point_eV": 1.2, "energies_of_other_net_spins_above_it_unrelaxed_eV": {"2 μB": 1.01}}, "top_of_the_host's_phonon_bands_in_r²SCAN": "965 cm⁻¹, from the force constants of a perfect cell of 216 sites. Those lack the long-range field of the longest longitudinal optical waves, which may lie higher, or in a gap. Without that field a gap among the optical bands can also close, and a mode in it then isn't listed.", "local_modes": [{"r²SCAN_wavenumber_cm⁻¹": 975, "degeneracy": 1, "lies": "1% above the host's phonon bands, but so near them that the longest longitudinal optical waves, which the cell lacks, may reach it", "motion": "It mainly stretches C#3–B#2.", "shares_of_its_kinetic_energy": {"B#2": 0.44, "C#3": 0.41, "C#8": 0.03, "C#7": 0.02}, "moves_for_a_longest_of_1": {"B#2": "-0.86 0.36 0.35", "C#3": "0.80 -0.33 -0.32", "C#7": "0.19 0.02 -0.12", "C#8": "0.19 -0.13 0.03", "C#9": "0.12 -0.01 -0.01"}, "changes_of_bonds_with_those_moves": {"B#2–C#3": 1.9, "B#2–C#7": -0.52, "B#2–C#8": -0.49, "B#2–C#9": 0.2}, "direction_of_B#2's_move": "24° from a ⟨111⟩ direction", "isotopes_in_r²SCAN": [{"change": "¹⁰B in place of ¹¹B at B#2 and B#1", "wavenumber_cm⁻¹": 998, "shift_cm⁻¹": 22.0}, {"change": "¹³C in place of ¹²C at C#3", "no_value": "It then mixes with other modes, or no longer counts as local."}], "by_method_cm⁻¹": {"r²SCAN": 975, "HSE06": 1021, "PBEsol": 961, "RPBE": 962}, "methods'_range_as_%_of_their_mean": 6.1}, {"r²SCAN_wavenumber_cm⁻¹": 719, "degeneracy": 1, "lies": "in the gap between the host's phonon bands, from 644 to 743 cm⁻¹", "motion": "It's mostly a motion of other atoms, with under a tenth of its kinetic energy on B#2 and B#1.", "shares_of_its_kinetic_energy": {"C#8": 0.3, "C#7": 0.18, "C#9": 0.12, "C#3": 0.03, "B#2": 0.03}, "moves_for_a_longest_of_1": {"B#2": "0.24 -0.03 -0.18", "C#3": "0.31 0.04 -0.05", "C#4": "0.00 0.07 -0.01", "C#5": "-0.06 -0.01 0.09", "C#6": "0.06 0.03 0.06", "C#7": "-0.36 0.19 -0.65", "C#8": "-0.54 -0.81 0.25", "C#9": "-0.53 0.22 0.21"}, "changes_of_bonds_with_those_moves": {"B#2–C#7": 0.72, "B#2–C#8": 1.13, "B#2–C#9": -0.12}, "isotopes_in_r²SCAN": [{"change": "¹⁰B in place of ¹¹B at B#2 and B#1", "wavenumber_cm⁻¹": 719, "shift_cm⁻¹": 0.8}], "by_method_cm⁻¹": {"r²SCAN": 719, "HSE06": 726, "PBEsol": 711, "RPBE": 716}, "methods'_range_as_%_of_their_mean": 2.0}, {"r²SCAN_wavenumber_cm⁻¹": 686, "degeneracy": 1, "lies": "in the gap between the host's phonon bands, from 644 to 743 cm⁻¹", "motion": "It's mostly a motion of other atoms, with under a tenth of its kinetic energy on B#2 and B#1.", "shares_of_its_kinetic_energy": {"C#4": 0.4, "C#5": 0.24, "B#1": 0.06, "C#6": 0.04}, "moves_for_a_longest_of_1": {"B#1": "0.08 0.23 -0.34", "B#2": "-0.01 -0.03 0.06", "C#4": "-0.63 -0.53 -0.57", "C#5": "0.58 0.42 0.31", "C#6": "0.13 0.30 0.04", "C#7": "-0.08 0.00 0.11", "C#8": "0.10 -0.11 -0.01"}, "changes_of_bonds_with_those_moves": {"B#1–C#5": -0.4, "B#1–C#4": 0.52, "B#1–C#6": -0.17}, "isotopes_in_r²SCAN": [{"change": "¹⁰B in place of ¹¹B at B#2 and B#1", "wavenumber_cm⁻¹": 688, "shift_cm⁻¹": 2.1}], "by_method_cm⁻¹": {"r²SCAN": 686, "HSE06": 690, "PBEsol": 674, "RPBE": 679}, "methods'_range_as_%_of_their_mean": 2.4}, {"r²SCAN_wavenumber_cm⁻¹": 685, "degeneracy": 1, "lies": "in the gap between the host's phonon bands, from 644 to 743 cm⁻¹", "motion": "It's mostly a motion of other atoms, with under a tenth of its kinetic energy on B#2 and B#1.", "shares_of_its_kinetic_energy": {"C#6": 0.41, "C#5": 0.21, "B#1": 0.07, "C#4": 0.05}, "moves_for_a_longest_of_1": {"B#1": "-0.32 0.26 0.11", "B#2": "0.05 -0.04 -0.03", "C#3": "0.08 -0.01 0.00", "C#4": "-0.04 0.31 0.16", "C#5": "0.29 0.41 0.50", "C#6": "-0.53 -0.57 -0.63", "C#7": "-0.05 0.02 0.03", "C#8": "-0.04 -0.04 0.02"}, "changes_of_bonds_with_those_moves": {"B#1–C#5": -0.36, "B#1–C#4": -0.11, "B#1–C#6": 0.58}, "isotopes_in_r²SCAN": [{"change": "¹⁰B in place of ¹¹B at B#2 and B#1", "wavenumber_cm⁻¹": 688, "shift_cm⁻¹": 2.3}]}], "light_atoms_in_r²SCAN": [{"atom": "B#2", "neighbours_Å": {"C#3": 1.601, "C#7": 1.707, "C#8": 1.709, "C#9": 1.97}, "principal_axes": [{"axis": "-0.84 0.40 0.38", "force_constant_eV/Å²": 24.5, "own_wavenumber_cm⁻¹": 778, "quartiles_cm⁻¹": [570, 820, 980]}, {"axis": "-0.01 -0.70 0.71", "force_constant_eV/Å²": 17.9, "own_wavenumber_cm⁻¹": 665, "quartiles_cm⁻¹": [540, 620, 770]}, {"axis": "0.55 0.59 0.59", "force_constant_eV/Å²": 8.03, "own_wavenumber_cm⁻¹": 445, "quartiles_cm⁻¹": [320, 420, 490]}]}, {"atom": "B#1", "neighbours_Å": {"C#5": 1.64, "C#4": 1.64, "C#6": 1.643}, "principal_axes": [{"axis": "-0.02 -0.70 0.72", "force_constant_eV/Å²": 22.5, "own_wavenumber_cm⁻¹": 745, "quartiles_cm⁻¹": [560, 780, 940]}, {"axis": "0.84 -0.40 -0.36", "force_constant_eV/Å²": 22.2, "own_wavenumber_cm⁻¹": 741, "quartiles_cm⁻¹": [560, 690, 940]}, {"axis": "0.54 0.60 0.60", "force_constant_eV/Å²": 13.9, "own_wavenumber_cm⁻¹": 586, "quartiles_cm⁻¹": [510, 570, 600]}]}], "bonds_by_method_Å": {"B#2–C#3": {"r²SCAN": 1.601, "HSE06": 1.591, "PBEsol": 1.609, "RPBE": 1.61}, "mean from B#1 to C#5, C#4 and C#6": {"r²SCAN": 1.641, "HSE06": 1.636, "PBEsol": 1.636, "RPBE": 1.637}}, "host_crystal": {"primitive_cell_Å": ["2.1783 -2.1783 0.0000", "-2.1783 0.0000 -2.1783", "2.1783 2.1783 0.0000"], "supercell_matrices": {"90 sites": [[1, 2, 4], [-1, 3, 1], [-4, -3, -2]]}}, "run_times": ["r²SCAN relaxation, force constants and local modes, in VASP, in the small cell (90 atoms): 4,896 s on 16 vCPUs (Intel Xeon).", "HSE06 relaxation and displacements, in VASP, in the small cell (90 atoms): 1,387 s on 16 vCPUs (Intel Xeon).", "PBEsol relaxation and displacements, in VASP, in the small cell (90 atoms): 238 s on 16 vCPUs (AMD EPYC).", "RPBE relaxation and displacements, in VASP, in the small cell (90 atoms): 357 s on 16 vCPUs (AMD EPYC).", "r²SCAN single point at another spin, in VASP, in the small cell (90 atoms): 116 s on 16 vCPUs (AMD EPYC)."]}